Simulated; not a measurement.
{"material": "Pm-3m TmAu(110) on Fm-3m CrN(100)", "family": "metals on semiconductors and insulators", "design": {"substrate": "CrN", "film": "TmAu", "fit": 1}, "method": "One abrupt interface between two stoichiometric slabs in vacuum, at 0 K, with the film strained to the substrate. Indices are on the axes of each space group's standard setting. Each crystal was relaxed beforehand in r²SCAN+rVV10 in VASP. The learned potential PET-MAD ranked its faces and endings, and with D3 chose the arrangement, and but for magnetic metals and some other magnets set the film's thinning and inner displacements and each slab's far face, which DFT holds as they are. r²SCAN+rVV10 in our DFT code (PAW, 480 eV, dipole correction) relaxed up to 6 Å on each side of the interface, and the same atoms of each slab alone, for up to three pairs of endings. The values are those of the pair with the highest work of separation less the cost of its two cuts, which is the potential's less what the bare slabs gain in DFT. Band edges are those of the unstrained bulk crystals in HSE06, plus any spin–orbit shift from r²SCAN in VASP, lined up by the atoms' potentials in each slab's middle, and followed to the interface along any field there.", "check_against_measurements": {"summary": "The barriers were compared with published measurements on 249 pairs, whatever face was measured and with a pair's two barriers related by its measured gap, and were 0.45 eV off for electrons and 0.53 for holes (root mean square), with the largest misses on wide gaps. Their differences between two substrates under one metal beat predicting none, though for electrons only narrowly without the gaps of over 5 eV, but those between two metals on one substrate didn't: they were 0.44 eV off against 0.38, though 70% of those measured at 0.2 eV or more had the right sign. The works were compared with those of 62 pairs, mostly from liquid drops on ceramics or glass and then raised by 28% (the median by which the solid metals' calculated surface energies exceed their liquids' measured surface tensions), and were 0.76 J/m² too high on average, most of all on nitrides, SiC and diamond, and their differences were worse than predicting none (1.04 against 0.54 J/m²). The dipole is unchecked. Where two metals' barriers were calculated to differ by 0.65 eV or more, the measured difference was typically a third of that, so a ranking of metals is the calculation's, and may not hold in real contacts. The 25 electron barriers that were calculated at 0.6 eV or less, with 1.5 eV or more for holes, were 0.5 eV too low on average. About a fifth of the library was added after this comparison: most of its magnets, ordered alloys and semimetals, every crystal of over 24 atoms, and those with Pr, Nd or a noble gas. Eleven electron barriers with those metals, seven of them Cr's, were then 0.77 eV off, or 0.43 without Cr on BN, which was 2.2 eV too low. Three more were stopped unfinished.", "properties": {"electron barrier": {"bar": "missed, with an error in a change of substrate of 0.63 eV, against a bar of 0.40 and 1.31 for predicting no change", "least_change_taken_as_resolved": "0.65 eV"}, "hole barrier": {"bar": "missed, with an error in a change of substrate of 0.80 eV, against a bar of 0.40 and 1.71 for predicting no change", "least_change_taken_as_resolved": "0.8 eV"}}, "failed": {"a barrier's change between two metals on one substrate": "an error of 0.44 eV, against a bar of 0.40 and 0.38 for predicting no change", "work of separation": "an error in a change of 1.04 J/m², against a bar of 0.45 and 0.54 for predicting no change"}}, "known_limit": "Against measurements of liquid metals on crystals with a gap, this method's works of separation did worse than predicting no change. They are those of ideal, clean faces, and can be many times the measured ones, above all on diamond, SiC and nitrides. Where our DFT code holds a lanthanide's 4f shell in the core, it uses pslibrary's PAW files with an added f projector. That projector was set by agreement with VASP, so a repeat in VASP isn't wholly independent. Our DFT code often warns that a k-mesh, which is shifted off Γ, lacks the crystal's symmetry. For 107 bulk crystals with that warning, the HSE06 gaps were within 0.1 eV of VASP's. Its effect on the slabs is untested.", "warnings": ["Real CrN has another antiferromagnetic order than this one.", "HSE06 can miss a magnet's gap by over 1 eV. It makes those of iron(III)'s and chromium(III)'s oxides too wide, and those of manganese(II)'s compounds too narrow.", "The 4f electrons of Tm are held in the core, as for a trivalent atom, by pslibrary's PAW files with an added f projector that was set by agreement with VASP.", "Nothing tests how far the two crystals would react in time, or whether this interface could be grown. Other faces, endings or oxygen contents can give very different values."], "caution": "Some of these results are doubtful; see the notes after them.", "substrate": {"formula": "CrN", "space_group": "Fm-3m", "lattice_lengths_A": [4.15, 4.15, 4.15], "face": "(100)", "cells_in_the_ending": 1, "outer_planes_before_relaxing": "Cr₂N₂, Cr₂N₂ at 2.1 Å", "on_the_relaxed_bare_face": "each element's outermost atom lies at a depth of 0.0 Å for N and 0.1 Å for Cr", "space_group_note": "The group is that without the spins. The cell was relaxed in a magnetic order of lower symmetry.", "hse06_gap_eV": 1.62, "r2scan_rvv10_gap_without_spin_orbit_coupling_eV": 0.29, "spin_orbit_coupling_included": false, "bare_ionisation_energy_eV": 4.9, "bare_electron_affinity_eV": 3.28}, "film": {"formula": "TmAu", "space_group": "Pm-3m", "lattice_lengths_A": [3.51, 3.51, 3.51], "face": "(110)", "cells_in_the_ending": 1, "outer_planes_before_relaxing": "TmAu, TmAu at 2.5 Å", "on_the_relaxed_bare_face": "each element's outermost atom lies at a depth of 0.0 Å for Tm and 0.3 Å for Au", "note": "The lattice lengths are the unstrained crystal's, and the bare levels the strained film's.", "bare_work_function_eV": 3.6}, "fit": "4 cells of TmAu(110) on 4 of CrN(100), with [1-11] along [011], in 68.8 Å² and 216 atoms; the film is strained by +4.0% and −5.0% in the plane and +0.4% along its normal", "values": {"electron_barrier_eV": 0.59, "hole_barrier_eV": 1.03, "work_of_separation_J_per_m2": 2.22, "shortest_distance_across_A": 2.26, "interface_dipole_eV": -0.27}, "standard_errors": {}, "definitions": {"electron_barrier_eV": "The substrate's conduction edge less the Fermi level.", "hole_barrier_eV": "The Fermi level less the substrate's valence edge.", "work_of_separation_J_per_m2": "The energy to part the interface into two relaxed slabs, with the film still strained.", "shortest_distance_across_A": "The shortest distance between an atom of the substrate and one of the film.", "interface_dipole_eV": "How far joining raises the film's levels against the substrate's, from where a common vacuum level puts them."}, "search": ["the learned potential PET-MAD, with D3's dispersion, relaxed 32 placings, and has a work of separation of 1.15 J/m² for this one", "CrN ends, before relaxing and in one cell of its face, in Cr₂N₂, Cr₂N₂ at 2.1 Å", "TmAu ends, before relaxing and in one cell of its face, in TmAu, TmAu at 2.5 Å", "the potential has no spin, and was given Al in place of Cr and Y in place of Tm", "in the search, magnetic CrN kept its bulk's structure throughout"], "other_endings": [], "bonding": "shortest distance across 2.26 Å (Tm–N, the film's atom first); contacts within 1.17 times their covalent radii and 0.7 Å of both atoms' shortest: Tm–N 7.3 per nm² at 2.26–2.97 Å, Tm–Cr 5.8 per nm² at 2.82–2.86 Å, Au–Cr 11.6 per nm² at 2.98–3.19 Å", "magnetism": ["bulk CrN is antiferromagnetic, with 2.8 µB on Cr, which came lowest from 3 collinear starts in VASP's r²SCAN before it was relaxed, by 23 meV for each magnetic atom; longer and non-collinear orders weren't tried, and the real crystal's may differ", "in our DFT code's spheres, which differ from VASP's, its magnetic atoms nearest the interface have 2.3 to 2.5 µB on Cr, against 2.3 µB on Cr at the bare face; inside the slab they have 2.3 to 2.4 µB on Cr", "CrN's cells are counted as magnetic ones, and its slab's moments needn't cancel", "with spins started as in the bulk, the joined cell has 0.1 µB, and its parts 0.0"], "moments_of_the_structures_atoms_bohr_magnetons": [2.42, -0.0, -2.42, 0.0, 2.35, 0.04, -2.35, -0.04, 2.37, -0.0, -2.37, 0.0, 2.36, -0.0, -2.36, 0.0, 2.36, 0.0, -2.36, -0.0, 2.36, 0.0, -2.36, -0.0, 2.37, 0.0, -2.37, -0.0, 2.36, 0.0, -2.33, 0.0, 2.31, 0.0, -2.34, 0.0, 2.29, -0.01, -2.32, -0.01, 2.4, 0.01, -2.43, -0.01, 2.42, -0.0, -2.42, 0.0, 2.35, 0.04, -2.35, -0.04, 2.37, -0.0, -2.37, 0.0, 2.36, -0.0, -2.36, 0.0, 2.36, 0.0, -2.36, -0.0, 2.36, 0.0, -2.36, -0.0, 2.37, 0.0, -2.37, -0.0, 2.33, 0.0, -2.36, -0.0, 2.35, -0.0, -2.33, -0.01, 2.31, 0.01, -2.28, 0.01, 2.42, -0.0, -2.49, -0.01, 2.42, -0.0, -2.42, 0.0, 2.35, 0.04, -2.35, -0.04, 2.37, -0.0, -2.37, 0.0, 2.36, -0.0, -2.36, 0.0, 2.36, 0.0, -2.36, -0.0, 2.36, 0.0, -2.36, -0.0, 2.37, 0.0, -2.37, -0.0, 2.35, -0.0, -2.35, -0.0, 2.35, 0.0, -2.35, 0.0, 2.33, -0.01, -2.32, 0.0, 2.43, 0.0, -2.31, 0.0, 2.42, -0.0, -2.42, 0.0, 2.35, 0.04, -2.35, -0.04, 2.37, -0.0, -2.37, 0.0, 2.36, -0.0, -2.36, 0.0, 2.36, 0.0, -2.36, -0.0, 2.36, 0.0, -2.36, -0.0, 2.37, -0.0, -2.37, -0.0, 2.36, -0.0, -2.36, -0.0, 2.35, -0.0, -2.33, 0.0, 2.32, 0.01, -2.32, 0.0, 2.33, 0.0, -2.31, -0.01, 0.0, 0.0, -0.0, 0.0, -0.0, -0.0, -0.02, 0.0, -0.01, -0.0, 0.0, 0.0, 0.0, -0.0, 0.0, 0.0, 0.01, 0.0, -0.0, -0.0, 0.0, 0.0, 0.0, 0.0, 0.0, 0.0, -0.02, -0.0, 0.01, 0.0, 0.0, 0.0, -0.0, -0.0, 0.0, 0.0, 0.02, 0.0, 0.01, 0.0], "structure": {"cell_A": [[-5.971, 0.0, 0.0], [-2.985, -11.531, 0.0], [0.0, 0.0, 48.0]], "symbols": "Cr N Cr N Cr N Cr N Cr N Cr N Cr N Cr N Cr N Cr N Cr N Cr N Cr N Cr N Cr N Cr N Cr N Cr N Cr N Cr N Cr N Cr N Cr N Cr N Cr N Cr N Cr N Cr N Cr N Cr N Cr N Cr N Cr N Cr N Cr N Cr N Cr N Cr N Cr N Cr N Cr N Cr N Cr N Cr N Cr N Cr N Cr N Cr N Cr N Cr N Cr N Cr N Cr N Cr N Cr N Cr N Cr N Cr N Cr N Cr N Cr N Cr N Cr N Cr N Cr N Cr N Cr N Cr N Cr N Cr N Cr N Cr N Cr N Cr N Cr N Cr N Cr N Cr N Cr N Cr N Cr N Cr N Cr N Cr N Cr N Cr N Cr N Cr N Tm Au Tm Au Tm Au Tm Au Tm Au Tm Au Tm Au Tm Au Tm Au Tm Au Tm Au Tm Au Tm Au Tm Au Tm Au Tm Au Tm Au Tm Au Tm Au Tm Au", "substrate_atoms": 176, "positions_from_the_learned_potential_A": [[-2.99, -3.93, 7.06], [-4.48, -2.49, 7.06], [-2.99, -1.04, 7.06], [-4.48, -5.37, 7.06], [-4.48, -2.38, 9.13], [-2.99, -0.94, 9.13], [-4.48, -5.26, 9.13], [-2.99, -3.82, 9.13], [-2.99, -0.84, 11.21], [-4.48, -5.16, 11.21], [-2.99, -3.72, 11.21], [-4.48, -2.28, 11.21], [-4.48, -5.05, 13.28], [-2.99, -3.61, 13.28], [-4.48, -2.17, 13.28], [-2.99, -0.73, 13.28], [-2.99, -3.51, 15.35], [-4.48, -2.07, 15.35], [-2.99, -0.63, 15.35], [-4.48, -4.95, 15.35], [-4.48, -1.96, 17.42], [-2.99, -0.52, 17.42], [-4.48, -4.85, 17.42], [-2.99, -3.4, 17.42], [-2.99, -0.42, 19.5], [-4.48, -4.74, 19.5], [-2.99, -3.3, 19.5], [-4.48, -1.86, 19.5], [-4.48, -4.64, 21.57], [-2.99, -3.2, 21.57], [-4.48, -1.75, 21.57], [-2.99, -0.31, 21.57], [-2.99, -3.09, 23.64], [-4.48, -1.65, 23.64], [-2.99, -0.21, 23.64], [-4.48, -4.53, 23.64], [-4.48, -1.55, 25.71], [-2.99, -0.1, 25.71], [-4.48, -4.43, 25.71], [-2.99, -2.99, 25.71], [-5.97, -5.77, 27.79], [-4.48, -4.32, 27.79], [-5.97, -2.88, 27.79], [-4.48, -1.44, 27.79], [-5.97, -3.93, 7.06], [-1.49, -2.49, 7.06], [-5.97, -1.04, 7.06], [-1.49, -5.37, 7.06], [-1.49, -2.38, 9.13], [-5.97, -0.94, 9.13], [-1.49, -5.26, 9.13], [-5.97, -3.82, 9.13], [-5.97, -0.84, 11.21], [-1.49, -5.16, 11.21], [-5.97, -3.72, 11.21], [-1.49, -2.28, 11.21], [-1.49, -5.05, 13.28], [-5.97, -3.61, 13.28], [-1.49, -2.17, 13.28], [-5.97, -0.73, 13.28], [-5.97, -3.51, 15.35], [-1.49, -2.07, 15.35], [-5.97, -0.63, 15.35], [-1.49, -4.95, 15.35], [-1.49, -1.96, 17.42], [-5.97, -0.52, 17.42], [-1.49, -4.85, 17.42], [-5.97, -3.4, 17.42], [-5.97, -0.42, 19.5], [-1.49, -4.74, 19.5], [-5.97, -3.3, 19.5], [-1.49, -1.86, 19.5], [-1.49, -4.64, 21.57], [-5.97, -3.2, 21.57], [-1.49, -1.75, 21.57], [-5.97, -0.31, 21.57], [-5.97, -3.09, 23.64], [-1.49, -1.65, 23.64], [-5.97, -0.21, 23.64], [-1.49, -4.53, 23.64], [-1.49, -1.55, 25.71], [-5.97, -0.1, 25.71], [-1.49, -4.43, 25.71], [-5.97, -2.99, 25.71], [-2.99, -5.77, 27.79], [-1.49, -4.32, 27.79], [-2.99, -2.88, 27.79], [-1.49, -1.44, 27.79], [-2.99, -9.69, 7.06], [-4.48, -8.25, 7.06], [-2.99, -6.81, 7.06], [-4.48, -11.13, 7.06], [-4.48, -8.15, 9.13], [-2.99, -6.7, 9.13], [-4.48, -11.03, 9.13], [-2.99, -9.59, 9.13], [-2.99, -6.6, 11.21], [-4.48, -10.92, 11.21], [-2.99, -9.48, 11.21], [-4.48, -8.04, 11.21], [-4.48, -10.82, 13.28], [-2.99, -9.38, 13.28], [-4.48, -7.94, 13.28], [-2.99, -6.5, 13.28], [-2.99, -9.27, 15.35], [-4.48, -7.83, 15.35], [-2.99, -6.39, 15.35], [-4.48, -10.72, 15.35], [-4.48, -7.73, 17.42], [-2.99, -6.29, 17.42], [-4.48, -10.61, 17.42], [-2.99, -9.17, 17.42], [-2.99, -6.18, 19.5], [-4.48, -10.51, 19.5], [-2.99, -9.07, 19.5], [-4.48, -7.62, 19.5], [-4.48, -10.4, 21.57], [-2.99, -8.96, 21.57], [-4.48, -7.52, 21.57], [-2.99, -6.08, 21.57], [-2.99, -8.86, 23.64], [-4.48, -7.42, 23.64], [-2.99, -5.97, 23.64], [-4.48, -10.3, 23.64], [-4.48, -7.31, 25.71], [-2.99, -5.87, 25.71], [-4.48, -10.19, 25.71], [-2.99, -8.75, 25.71], [-5.97, -11.53, 27.79], [-4.48, -10.09, 27.79], [-5.97, -8.65, 27.79], [-4.48, -7.21, 27.79], [-5.97, -9.69, 7.06], [-7.46, -8.25, 7.06], [-5.97, -6.81, 7.06], [-7.46, -11.13, 7.06], [-7.46, -8.15, 9.13], [-5.97, -6.7, 9.13], [-7.46, -11.03, 9.13], [-5.97, -9.59, 9.13], [-5.97, -6.6, 11.21], [-7.46, -10.92, 11.21], [-5.97, -9.48, 11.21], [-7.46, -8.04, 11.21], [-7.46, -10.82, 13.28], [-5.97, -9.38, 13.28], [-7.46, -7.94, 13.28], [-5.97, -6.5, 13.28], [-5.97, -9.27, 15.35], [-7.46, -7.83, 15.35], [-5.97, -6.39, 15.35], [-7.46, -10.72, 15.35], [-7.46, -7.73, 17.42], [-5.97, -6.29, 17.42], [-7.46, -10.61, 17.42], [-5.97, -9.17, 17.42], [-5.97, -6.18, 19.5], [-7.46, -10.51, 19.5], [-5.97, -9.07, 19.5], [-7.46, -7.62, 19.5], [-7.46, -10.4, 21.57], [-5.97, -8.96, 21.57], [-7.46, -7.52, 21.57], [-5.97, -6.08, 21.57], [-5.97, -8.86, 23.64], [-7.46, -7.42, 23.64], [-5.97, -5.97, 23.64], [-7.46, -10.3, 23.64], [-7.46, -7.31, 25.71], [-5.97, -5.87, 25.71], [-7.46, -10.19, 25.71], [-5.97, -8.75, 25.71], [0.0, 0.0, 27.79], [-7.46, -10.09, 27.79], [-2.99, -8.65, 27.79], [-7.46, -7.21, 27.79], [-1.67, -1.26, 40.94], [-4.65, -1.26, 40.54], [-6.52, -11.35, 38.17], [-2.79, -2.7, 38.45], [-1.66, -1.26, 35.61], [-4.65, -1.26, 35.61], [-6.59, -11.33, 33.02], [-2.71, -2.61, 33.0], [-1.76, -1.34, 30.33], [-4.81, -1.6, 30.64], [-3.91, -4.14, 40.94], [-6.89, -4.14, 40.54], [-5.77, -2.7, 38.17], [-5.02, -5.59, 38.45], [-3.9, -4.15, 35.61], [-6.89, -4.15, 35.61], [-5.71, -2.84, 33.07], [-5.27, -5.84, 32.79], [-4.06, -4.42, 30.32], [-6.97, -4.13, 30.77], [-6.15, -7.03, 40.94], [-3.16, -7.03, 40.54], [-2.04, -5.59, 38.17], [-7.26, -8.47, 38.45], [-6.14, -7.03, 35.61], [-3.16, -7.03, 35.61], [-2.27, -5.56, 33.09], [-7.18, -8.38, 33.2], [-6.82, -7.11, 30.43], [-3.7, -7.45, 30.35], [-8.39, -9.91, 40.94], [-5.4, -9.91, 40.54], [-4.28, -8.47, 38.17], [-3.53, -11.35, 38.45], [-8.38, -9.91, 35.61], [-5.4, -9.91, 35.61], [-4.19, -8.58, 32.96], [-3.64, -11.52, 32.86], [-8.15, -10.19, 30.33], [-5.3, -9.87, 30.57]], "relaxed_positions_A": [[-2.99, -3.93, 7.06], [-4.48, -2.49, 7.06], [-2.99, -1.04, 7.06], [-4.48, -5.37, 7.06], [-4.48, -2.38, 9.13], [-2.99, -0.94, 9.13], [-4.48, -5.26, 9.13], [-2.99, -3.82, 9.13], [-2.99, -0.84, 11.21], [-4.48, -5.16, 11.21], [-2.99, -3.72, 11.21], [-4.48, -2.28, 11.21], [-4.48, -5.05, 13.28], [-2.99, -3.61, 13.28], [-4.48, -2.17, 13.28], [-2.99, -0.73, 13.28], [-2.99, -3.51, 15.35], [-4.48, -2.07, 15.35], [-2.99, -0.63, 15.35], [-4.48, -4.95, 15.35], [-4.48, -1.96, 17.42], [-2.99, -0.52, 17.42], [-4.48, -4.85, 17.42], [-2.99, -3.4, 17.42], [-2.99, -0.42, 19.5], [-4.48, -4.74, 19.5], [-2.99, -3.3, 19.5], [-4.48, -1.86, 19.5], [-4.48, -4.64, 21.57], [-2.99, -3.2, 21.57], [-4.48, -1.75, 21.57], [-2.99, -0.31, 21.57], [-2.98, -3.09, 23.63], [-4.48, -1.65, 23.61], [-2.99, -0.2, 23.64], [-4.48, -4.54, 23.64], [-4.47, -1.56, 25.69], [-2.98, -0.1, 25.73], [-4.47, -4.44, 25.72], [-2.99, -2.98, 25.66], [-5.95, -5.65, 27.7], [-4.44, -4.31, 27.84], [-5.98, -2.88, 27.79], [-4.47, -1.43, 27.7], [-5.97, -3.93, 7.06], [-1.49, -2.49, 7.06], [-5.97, -1.04, 7.06], [-1.49, -5.37, 7.06], [-1.49, -2.38, 9.13], [-5.97, -0.94, 9.13], [-1.49, -5.26, 9.13], [-5.97, -3.82, 9.13], [-5.97, -0.84, 11.21], [-1.49, -5.16, 11.21], [-5.97, -3.72, 11.21], [-1.49, -2.28, 11.21], [-1.49, -5.05, 13.28], [-5.97, -3.61, 13.28], [-1.49, -2.17, 13.28], [-5.97, -0.73, 13.28], [-5.97, -3.51, 15.35], [-1.49, -2.07, 15.35], [-5.97, -0.63, 15.35], [-1.49, -4.95, 15.35], [-1.49, -1.96, 17.42], [-5.97, -0.52, 17.42], [-1.49, -4.85, 17.42], [-5.97, -3.4, 17.42], [-5.97, -0.42, 19.5], [-1.49, -4.74, 19.5], [-5.97, -3.3, 19.5], [-1.49, -1.86, 19.5], [-1.49, -4.64, 21.57], [-5.97, -3.2, 21.57], [-1.49, -1.75, 21.57], [-5.97, -0.31, 21.57], [-5.97, -3.09, 23.63], [-1.49, -1.65, 23.64], [-5.97, -0.21, 23.63], [-1.49, -4.54, 23.61], [-1.51, -1.56, 25.71], [-5.98, -0.11, 25.68], [-1.49, -4.43, 25.69], [-5.97, -2.99, 25.73], [-2.93, -5.81, 27.79], [-1.51, -4.31, 27.7], [-2.98, -2.87, 27.72], [-1.53, -1.44, 27.83], [-2.99, -9.69, 7.06], [-4.48, -8.25, 7.06], [-2.99, -6.81, 7.06], [-4.48, -11.13, 7.06], [-4.48, -8.15, 9.13], [-2.99, -6.7, 9.13], [-4.48, -11.03, 9.13], [-2.99, -9.59, 9.13], [-2.99, -6.6, 11.21], [-4.48, -10.92, 11.21], [-2.99, -9.48, 11.21], [-4.48, -8.04, 11.21], [-4.48, -10.82, 13.28], [-2.99, -9.38, 13.28], [-4.48, -7.94, 13.28], [-2.99, -6.5, 13.28], [-2.99, -9.27, 15.35], [-4.48, -7.83, 15.35], [-2.99, -6.39, 15.35], [-4.48, -10.72, 15.35], [-4.48, -7.73, 17.42], [-2.99, -6.29, 17.42], [-4.48, -10.61, 17.42], [-2.99, -9.17, 17.42], [-2.99, -6.18, 19.5], [-4.48, -10.51, 19.5], [-2.99, -9.07, 19.5], [-4.48, -7.62, 19.5], [-4.48, -10.4, 21.57], [-2.99, -8.96, 21.57], [-4.48, -7.52, 21.57], [-2.99, -6.08, 21.57], [-2.99, -8.85, 23.64], [-4.48, -7.42, 23.63], [-2.98, -5.98, 23.64], [-4.48, -10.3, 23.63], [-4.49, -7.32, 25.71], [-2.98, -5.88, 25.73], [-4.47, -10.21, 25.72], [-2.98, -8.75, 25.72], [-6.02, -11.46, 27.78], [-4.41, -10.08, 27.78], [-5.93, -8.77, 27.76], [-4.54, -7.19, 27.77], [-5.97, -9.69, 7.06], [-7.46, -8.25, 7.06], [-5.97, -6.81, 7.06], [-7.46, -11.13, 7.06], [-7.46, -8.15, 9.13], [-5.97, -6.7, 9.13], [-7.46, -11.03, 9.13], [-5.97, -9.59, 9.13], [-5.97, -6.6, 11.21], [-7.46, -10.92, 11.21], [-5.97, -9.48, 11.21], [-7.46, -8.04, 11.21], [-7.46, -10.82, 13.28], [-5.97, -9.38, 13.28], [-7.46, -7.94, 13.28], [-5.97, -6.5, 13.28], [-5.97, -9.27, 15.35], [-7.46, -7.83, 15.35], [-5.97, -6.39, 15.35], [-7.46, -10.72, 15.35], [-7.46, -7.73, 17.42], [-5.97, -6.29, 17.42], [-7.46, -10.61, 17.42], [-5.97, -9.17, 17.42], [-5.97, -6.18, 19.5], [-7.46, -10.51, 19.5], [-5.97, -9.07, 19.5], [-7.46, -7.62, 19.5], [-7.46, -10.4, 21.57], [-5.97, -8.96, 21.57], [-7.46, -7.52, 21.57], [-5.97, -6.08, 21.57], [-5.97, -8.86, 23.64], [-7.46, -7.42, 23.64], [-5.97, -5.97, 23.63], [-7.46, -10.3, 23.65], [-7.44, -7.32, 25.73], [-5.96, -5.87, 25.68], [-7.49, -10.2, 25.73], [-5.98, -8.76, 25.72], [-0.01, -0.1, 27.71], [-7.55, -10.09, 27.83], [-3.01, -8.5, 27.74], [-7.38, -7.19, 27.83], [-1.89, -1.44, 40.43], [-4.87, -1.44, 40.03], [-6.74, -11.54, 37.66], [-3.01, -2.89, 37.94], [-1.88, -1.45, 35.1], [-4.87, -1.45, 35.1], [-6.77, -11.53, 32.64], [-2.95, -2.84, 32.6], [-1.8, -1.43, 30.09], [-4.85, -1.46, 30.34], [-4.13, -4.33, 40.43], [-7.11, -4.33, 40.03], [-5.99, -2.89, 37.66], [-5.24, -5.77, 37.94], [-4.12, -4.33, 35.1], [-7.11, -4.33, 35.1], [-5.96, -2.92, 32.64], [-5.33, -5.89, 32.56], [-4.2, -4.34, 30.08], [-7.12, -4.31, 30.35], [-6.37, -7.21, 40.43], [-3.38, -7.21, 40.03], [-2.26, -5.77, 37.66], [-7.48, -8.65, 37.94], [-6.36, -7.21, 35.1], [-3.38, -7.21, 35.1], [-2.34, -5.76, 32.64], [-7.42, -8.6, 32.69], [-6.58, -7.19, 30.03], [-3.51, -7.28, 30.41], [-8.61, -10.09, 40.43], [-5.62, -10.09, 40.03], [-4.5, -8.65, 37.66], [-3.75, -11.53, 37.94], [-8.6, -10.09, 35.1], [-5.62, -10.09, 35.1], [-4.46, -8.69, 32.69], [-3.82, -11.59, 32.63], [-8.43, -10.11, 30.01], [-5.52, -10.05, 30.44]], "largest_force_eV_per_A": 0.054}, "notes_on_the_results": {"warnings": ["Alone, the slab of CrN has states deep in its gap, as a face that isn't fully reconstructed does. Its bare levels, the dipole and the work may therefore be far from a real surface's, and so may the line-up where the crystals hardly bond."]}, "run_times": ["structure search with the learned potential PET-MAD and D3 (216 atoms): 239 s on 16 vCPUs (AMD EPYC).", "r²SCAN+rVV10 potentials and edges of a bulk crystal in our DFT code (4 atoms): 5 s on 16 vCPUs (AMD EPYC).", "HSE06 band edges of a bulk crystal in our DFT code (4 atoms): 26 s on 16 vCPUs (Intel Xeon).", "r²SCAN+rVV10 relaxation of a slab in our DFT code (216 atoms): 3,990 s on 60 vCPUs (Intel Xeon).", "r²SCAN+rVV10 single point of a slab in our DFT code, 2 runs (176 to 216 atoms): 61 to 592 s each on 60 vCPUs (AMD EPYC, Intel Xeon).", "r²SCAN+rVV10 relaxation of a slab in our DFT code, 2 runs (40 to 176 atoms): 252 to 881 s each on 16 vCPUs (Intel Xeon).", "r²SCAN+rVV10 single point of a slab in our DFT code (40 atoms): 22 s on 16 vCPUs (AMD EPYC)."]}